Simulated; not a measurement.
{"formula": "PbSbO(PO4)", "space_group": "P-1", "property": "band gap", "method": {"name": "HSE06, without phonons or spin–orbit coupling, but for the values that name the coupling", "program": "dft", "known_error": "In our tests on 56 compounds of Tl, Pb or Bi, HSE06 without spin–orbit coupling missed the measured gap by 0.5 eV on average, and was usually too wide."}, "notes": ["HSE06's band edges were sought on its k-mesh, at points where the ground state's bands lie at or near their edges, and where its own levels pointed to a narrower gap. So a place that symmetry doesn't fix is usually taken from those bands, and is only rough.", "The change that spin–orbit coupling makes to the gap is from HSE06 made self-consistent with it.", "In our tests on 16 gaps under 4 eV, HSE06 with the coupling was 0.2 eV narrower than measured on average, and it can be 1 eV narrower in an ionic crystal.", "Coordinates of k are in the reciprocal axes of the conventional cell."], "structure": {"cell": {"a": 6.009, "b": 6.804, "c": 6.875, "alpha": 105.19, "beta": 105.23, "gamma": 108.03}, "sites": [["Pb", "2i", 0.1597, 0.3331, 0.1394], ["Sb", "2i", 0.3866, 0.9518, 0.7367], ["P", "2i", 0.184, 0.3612, 0.6688], ["O", "2i", 0.0018, 0.6247, 0.2161], ["O", "2i", 0.0385, 0.1951, 0.4297], ["O", "2i", 0.2707, 0.9438, 0.9821], ["O", "2i", 0.3356, 0.5879, 0.666], ["O", "2i", 0.3721, 0.2831, 0.7947]], "relaxed_in": "r²SCAN", "starting_structure": "a guess, made by putting other elements into another crystal's structure, and relaxing or resizing it with learned potentials"}, "values": {"band_gap_eV": 3.97, "gap_type": "indirect", "valence_top_at": "zone-boundary point k = (0.5, −0.5, 0)", "conduction_bottom_at": "zone-boundary point k = (0, 0.5, −0.5)", "least_direct_gap_eV": 4.52, "least_direct_gap_at": "near k = (0.09, −0.5, 0.15)", "band_gap_with_spin_orbit_eV": 3.73, "least_direct_gap_with_spin_orbit_eV": 4.23}, "ground_state": {"method": "r²SCAN", "program": "dft", "energy_above_hull_meV_per_atom": 1, "band_gap_eV": 3.3, "band_gap_with_spin_orbit_eV": 3.05, "magnetic_order": "none"}, "run_times": {"this_property": ["HSE06 single point with band energies, 2 runs (16 atoms): 11 s (18 k-points, bands at 3 k-points) and 17 s (3×3×3 k-mesh, bands at 8 k-points) on 16 vCPUs (AMD EPYC).", "HSE06+SOC single point with band energies (16 atoms, 18 k-points, bands at 3 k-points): 68 s on 16 vCPUs (AMD EPYC).", "Together these used 26 vCPU-minutes."]}}